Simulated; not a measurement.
{"series": "Adsorption of H2O on monoclinic HfO₂(-111), beyond DFT", "what_changes": "how the surface is ended", "about": "These values are gathered from the members' own records, and the series may have further members that aren't given here. A pair of members is compared in the methods that have both. The methods disagree on it if two put it in opposite orders, each by more than any stated margin, and it's otherwise too close to tell if one is within that margin. Signs are counted likewise. A percentage is null where the mean size is within the margin. Agreement between methods doesn't show that they're right.", "quantities": [{"quantity": "adsorption energy, in eV", "methods_and_checks": ["Plane-wave PAW DFT, with one adsorbate in a periodic slab's cell. A learned potential proposed the poses, r²SCAN+rVV10 relaxed the best, and the other functionals took its lowest structure, which they relaxed again on metals and left as it was elsewhere, so another form may be lower in them. Each value is for the lowest structure found in which the adsorbate stays whole, counted from the clean slab and the free adsorbate, and is negative for binding. A member that reacted in every start, or in effect in its lowest structure, is missing. Reactions weren't searched for and no barrier was calculated, so a member with no remark on a lower product may be only metastable too. Members can also differ in their cell, as each one's coverage shows, and unlike surfaces in their slab's thickness and in how fully they're ended. The methods beyond DFT are single points on r²SCAN+rVV10's structures. The RPA takes the whole slab and PBEsol's orbitals, and rSE adds renormalised single excitations. A CCSD(T)-corrected value is RPA+rSE's on the slab, or failing that r²SCAN+rVV10's, plus CCSD(T)'s difference from it on a capped cluster."], "members": [{"member": "bare monoclinic HfO₂(-111)", "note": "0.8 per nm²; O bonded to the surface's Hf at 2.22 Å, hydrogen-bonded; the search also met a lower product of a reaction, at -1.67 eV in r²SCAN+rVV10; in RPA+rSE its class is unchecked against measurements", "RPA+rSE": -1.38, "RPA": -1.23, "r²SCAN+rVV10": -1.45, "rev-vdW-DF2": -1.27, "RPBE-D3": -1.08, "HSE06-D3": -1.35, "ωB97M-V": -1.4}, {"member": "chlorinated monoclinic HfO₂(-111), with 2.3 terminal Cl and 6.9 bridging Cl per nm²", "note": "0.8 per nm²; O bonded to the surface's Hf at 2.54 Å, hydrogen-bonded; in r²SCAN+rVV10 its class is unchecked against measurements; in RPA+rSE its class is unchecked against measurements", "RPA+rSE": -0.44, "RPA": -0.29, "r²SCAN+rVV10": -0.39, "rev-vdW-DF2": -0.3, "RPBE-D3": -0.15, "HSE06-D3": -0.33, "ωB97M-V": -0.38}, {"member": "fluorinated monoclinic HfO₂(-111), with 18.3 F per nm²", "note": "0.8 per nm²; O bonded to the surface's Hf at 2.27 Å, hydrogen-bonded, with 1 Hf–F bond of the slab opened; counted from a metastable form of the clean slab; in r²SCAN+rVV10 its class is unchecked against measurements; in RPA+rSE its class is unchecked against measurements", "RPA+rSE": -1.11, "RPA": -1.07, "r²SCAN+rVV10": -1.18, "rev-vdW-DF2": -0.97, "RPBE-D3": -0.72, "HSE06-D3": -1.12, "ωB97M-V": -1.15}, {"member": "hydroxylated monoclinic HfO₂(-111), with 2.3 terminal OH and 2.3 bridging OH per nm²", "note": "0.8 per nm²; O bonded to the surface's Hf at 2.29 Å, hydrogen-bonded; in r²SCAN+rVV10 its class is unchecked against measurements; in RPA+rSE its class is unchecked against measurements", "RPA+rSE": -1.36, "RPA": -1.24, "r²SCAN+rVV10": -1.4, "rev-vdW-DF2": -1.23, "RPBE-D3": -1.11, "HSE06-D3": -1.31, "ωB97M-V": -1.38}, {"member": "hydroxylated monoclinic HfO₂(-111), with 2.3 terminal OH, 2.3 bridging OH and 2.3 H₂O per nm²", "note": "0.8 per nm²; O bonded to the surface's Hf at 2.28 Å, hydrogen-bonded; in r²SCAN+rVV10 its class is unchecked against measurements; in RPA+rSE its class is unchecked against measurements", "RPA+rSE": -1.01, "RPA": -0.89, "r²SCAN+rVV10": -1.1, "rev-vdW-DF2": -0.92, "RPBE-D3": -0.77, "HSE06-D3": -1.01, "ωB97M-V": -1.03}], "agreement": {"margin": 0.05, "all methods": {"on_each_member's_sign": {"agree": 5, "disagree": 0}, "on_each_pair's_order": {"agree": 8, "disagree": 0, "too_close_to_tell": 2}}, "RPA against RPA+rSE": {"on_each_member's_sign": {"agree": 5, "disagree": 0}, "on_each_pair's_order": {"agree": 9, "disagree": 0, "too_close_to_tell": 1}, "mean_difference": 0.116, "mean_absolute_difference_as_percent_of_the_mean_size": 10.9, "mean_absolute_difference_in_changes_between_members_as_percent_of_their_mean_size": 11.2}, "r²SCAN+rVV10 against RPA+rSE": {"on_each_member's_sign": {"agree": 5, "disagree": 0}, "on_each_pair's_order": {"agree": 9, "disagree": 0, "too_close_to_tell": 1}, "mean_difference": -0.044, "mean_absolute_difference_as_percent_of_the_mean_size": 6.0, "mean_absolute_difference_in_changes_between_members_as_percent_of_their_mean_size": 13.9}, "rev-vdW-DF2 against RPA+rSE": {"on_each_member's_sign": {"agree": 5, "disagree": 0}, "on_each_pair's_order": {"agree": 8, "disagree": 0, "too_close_to_tell": 2}, "mean_difference": 0.122, "mean_absolute_difference_as_percent_of_the_mean_size": 11.5, "mean_absolute_difference_in_changes_between_members_as_percent_of_their_mean_size": 5.8}, "RPBE-D3 against RPA+rSE": {"on_each_member's_sign": {"agree": 5, "disagree": 0}, "on_each_pair's_order": {"agree": 8, "disagree": 0, "too_close_to_tell": 2}, "mean_difference": 0.294, "mean_absolute_difference_as_percent_of_the_mean_size": 27.7, "mean_absolute_difference_in_changes_between_members_as_percent_of_their_mean_size": 15.7}, "HSE06-D3 against RPA+rSE": {"on_each_member's_sign": {"agree": 5, "disagree": 0}, "on_each_pair's_order": {"agree": 9, "disagree": 0, "too_close_to_tell": 1}, "mean_difference": 0.036, "mean_absolute_difference_as_percent_of_the_mean_size": 3.8, "mean_absolute_difference_in_changes_between_members_as_percent_of_their_mean_size": 13.0}, "ωB97M-V against RPA+rSE": {"on_each_member's_sign": {"agree": 5, "disagree": 0}, "on_each_pair's_order": {"agree": 9, "disagree": 0, "too_close_to_tell": 1}, "mean_difference": -0.008, "mean_absolute_difference_as_percent_of_the_mean_size": 3.0, "mean_absolute_difference_in_changes_between_members_as_percent_of_their_mean_size": 9.0}}}]}